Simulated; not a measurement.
{"material": "amorphous Ge₃₉Si₁₅Se₄₆", "family": "chalcogenide glasses", "design": {"Ge": 39, "As": 0, "Sb": 0, "Si": 15, "Ga": 0, "chalcogens": {"Se": 100}}, "nominal_atomic_percent": {"Ge": 39, "Si": 15, "Se": 46.0}, "method": "One small cell of this glass, which a learned potential quenched from the melt. r²SCAN-D3 in the DFT code relaxed the atoms without spin, in a cell whose volume the potential had set, and HSE06 was run on the result. A gap lies between a cell's highest filled and lowest empty levels at Γ. The gap without tail states leaves about four orbitals per hundred atoms out of each band. The formation energy is from the elements' crystals, with no correction. The quench is many orders of magnitude faster than any real melt's, and the glass has no hydrogen or pores, so a deposited film may be denser or lighter. This composition may crystallise or unmix when it is really melted. In tests r²SCAN-D3 lowered the potential's resting cells by 20 to 75 meV/atom, so the potential's structures are approximate.", "check_against_measurements": "None of these values has been checked against measurements.", "atoms_in_the_cell": {"Ge": 31, "Se": 37, "Si": 12}, "shows_crystalline_order": false, "formation_energy_ev_per_atom": -0.112, "r2scan_gap_ev": 0.743, "r2scan_gap_without_tail_states_ev": 1.36, "hse06_gap_ev": 1.007, "hse06_gap_without_tail_states_ev": 1.706, "relaxation": {"converged": true, "steps": 16, "energy_change_ev": -3.317, "largest_force_left_ev_per_angstrom": 0.033}, "structure_from_the_learned_potential": {"cubic_cell_side_angstrom": 12.974, "positions_angstrom": {"Ge": [[2.929, 2.889, 4.612], [11.054, 6.066, 11.257], [4.995, 1.325, 12.122], [9.817, 4.128, 10.045], [5.825, 8.963, 3.573], [6.774, 2.353, 7.926], [7.531, 6.993, 3.572], [3.075, 2.679, 0.434], [8.877, 5.676, 1.83], [9.266, 11.985, 11.27], [12.716, 0.922, 2.288], [3.636, 7.474, 7.969], [3.19, 5.354, 9.528], [7.25, 4.284, 0.581], [9.408, 9.001, 0.645], [7.718, 0.507, 1.82], [1.145, 4.54, 3.975], [12.666, 0.338, 11.791], [12.51, 9.564, 10.787], [6.584, 2.713, 2.402], [10.608, 1.521, 6.182], [11.925, 3.551, 5.174], [8.823, 12.02, 3.71], [5.048, 12.649, 5.26], [5.64, 12.409, 0.893], [10.998, 10.328, 6.595], [9.056, 0.984, 12.75], [10.892, 8.302, 4.657], [4.187, 2.143, 2.607], [10.612, 6.865, 0.575], [1.704, 1.908, 11.285]], "Se": [[11.205, 12.378, 5.089], [1.916, 8.085, 12.402], [2.009, 9.186, 8.639], [5.5, 9.786, 1.246], [4.549, 3.093, 6.583], [8.09, 1.722, 5.688], [3.068, 7.001, 5.604], [10.661, 1.415, 8.615], [7.128, 10.888, 11.208], [0.888, 3.156, 1.925], [6.319, 7.482, 11.372], [5.439, 9.148, 7.921], [3.238, 6.062, 2.334], [8.169, 5.317, 8.656], [12.475, 6.753, 2.19], [4.058, 12.703, 2.791], [3.314, 12.892, 10.841], [0.093, 4.754, 11.465], [1.666, 1.184, 5.741], [5.196, 4.277, 10.348], [8.136, 2.971, 11.62], [8.734, 7.433, 5.773], [1.919, 9.461, 2.843], [1.78, 3.081, 9.005], [8.916, 11.017, 7.671], [11.157, 7.853, 9.692], [6.784, 10.874, 4.827], [3.075, 10.897, 5.617], [6.454, 4.801, 4.269], [6.169, 12.915, 8.284], [10.038, 4.011, 3.39], [11.243, 1.833, 0.3], [9.434, 9.629, 3.007], [11.528, 5.217, 6.911], [10.808, 10.698, 12.618], [1.08, 12.603, 0.692], [12.331, 11.219, 8.725]], "Si": [[1.577, 7.564, 1.66], [3.918, 12.79, 8.598], [3.488, 5.035, 0.264], [7.138, 9.153, 12.716], [10.273, 12.182, 9.071], [9.279, 5.336, 6.686], [2.968, 1.738, 7.532], [3.508, 8.886, 4.423], [3.643, 10.535, 7.83], [8.441, 3.919, 5.041], [2.03, 5.92, 11.616], [5.593, 5.501, 12.292]]}}, "structure_relaxed_by_dft": {"cubic_cell_side_angstrom": 12.974, "positions_angstrom": {"Ge": [[2.76, 2.819, 4.205], [11.213, 6.108, 11.248], [5.338, 1.116, 11.839], [10.083, 4.258, 9.859], [5.401, 8.679, 3.109], [6.603, 2.445, 8.185], [7.715, 7.091, 3.489], [3.57, 2.619, 0.055], [8.865, 5.482, 1.841], [9.351, 11.921, 11.276], [12.277, 0.713, 2.136], [3.572, 7.639, 8.195], [2.98, 5.399, 9.382], [7.273, 3.992, 0.548], [9.403, 9.08, 0.866], [7.909, 0.313, 1.829], [0.987, 4.569, 3.952], [12.73, 0.166, 11.814], [12.945, 9.683, 10.522], [6.785, 2.465, 2.506], [10.394, 1.646, 6.403], [11.879, 3.465, 5.27], [8.631, 11.917, 3.988], [5.121, 12.417, 4.903], [5.8, 12.495, 0.835], [11.011, 10.581, 6.507], [9.145, 0.979, 12.704], [11.295, 8.485, 4.749], [4.3, 2.055, 2.355], [10.5, 6.851, 0.553], [1.725, 1.716, 11.404]], "Se": [[11.25, 12.692, 5.251], [1.761, 8.21, 12.542], [1.705, 9.278, 8.315], [5.21, 9.926, 0.854], [4.527, 3.24, 6.973], [7.963, 1.975, 5.783], [3.29, 7.044, 5.795], [10.041, 1.329, 8.778], [7.181, 10.908, 11.175], [0.997, 2.707, 2.315], [6.939, 7.36, 11.577], [5.277, 9.391, 8.271], [3.001, 6.001, 2.278], [8.321, 5.591, 8.666], [12.218, 6.671, 2.235], [4.032, 12.623, 2.582], [3.31, 12.733, 10.933], [0.18, 4.818, 11.965], [1.763, 1.197, 5.716], [5.193, 4.596, 10.266], [8.248, 2.947, 11.484], [9.052, 7.635, 5.677], [1.443, 9.275, 3.185], [1.342, 2.563, 9.092], [8.842, 10.761, 7.578], [11.682, 7.788, 9.641], [6.52, 10.388, 4.476], [3.044, 11.0, 5.555], [6.492, 5.258, 4.597], [6.106, 12.943, 8.364], [9.977, 3.78, 3.432], [11.326, 1.942, 0.023], [10.162, 10.079, 3.025], [11.655, 5.261, 6.901], [10.804, 10.513, 12.508], [0.92, 12.38, 0.845], [12.24, 11.408, 8.555]], "Si": [[1.331, 7.527, 1.711], [3.879, 12.868, 8.675], [3.54, 5.075, 0.153], [7.163, 9.286, 12.796], [10.059, 12.043, 8.976], [9.414, 5.56, 6.694], [2.907, 1.776, 7.636], [3.352, 8.906, 4.465], [3.482, 10.675, 7.851], [8.397, 4.146, 5.104], [2.062, 6.08, 11.616], [5.721, 5.468, 12.336]]}}, "run_times": ["a learned potential's quench at 0.5 K/ps in LAMMPS, 4 melts to a run, 4 runs (400 atoms): 6,119 to 7,735 s each on 4 vCPUs (AMD EPYC).", "a learned potential's quench of 6 small cells in LAMMPS (80 atoms): 310 s on 4 vCPUs (AMD EPYC).", "r²SCAN-D3 relaxation, 6 runs (79 to 81 atoms): 76 to 370 s each on 16 vCPUs (AMD EPYC, Intel Xeon).", "r²SCAN-D3 single point, 6 runs (79 to 81 atoms): 8 to 23 s each on 16 vCPUs (AMD EPYC, Intel Xeon).", "HSE06 single point, 6 runs (79 to 81 atoms): 19 to 39 s each on 16 vCPUs (AMD EPYC, Intel Xeon)."]}